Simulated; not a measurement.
{"formula": "LiAlP2Se6", "space_group": "C2", "property": "band gap", "method": {"name": "HSE06, without phonons or spin–orbit coupling, but for the values that name the coupling", "program": "dft", "known_error": "In our tests on 150 semiconductors to which it gave 1 to 4 eV, HSE06 missed the measured gap by 0.3 eV on average, and was up to about 1 eV too narrow in ionic ones."}, "notes": ["HSE06's band edges were sought on its k-mesh, at points where the ground state's bands lie at or near their edges, and where its own levels pointed to a narrower gap. So a place that symmetry doesn't fix is usually taken from those bands, and is only rough.", "In our tests on 16 gaps under 4 eV, HSE06 with the coupling was 0.2 eV narrower than measured on average, and it can be 1 eV narrower in an ionic crystal.", "Coordinates of k are in the reciprocal axes of the conventional cell."], "structure": {"cell": {"a": 6.278, "b": 10.882, "c": 7.049, "beta": 106.73}, "sites": [["Li", "2a", 0, 0, 0], ["Al", "2a", 0, 0.6659, 0], ["P", "4c", 0.053, 0.3329, 0.1631], ["Se", "4c", 0.2301, 0.5078, 0.249], ["Se", "4c", 0.2327, 0.6702, 0.7534], ["Se", "4c", 0.2424, 0.8205, 0.2474]], "relaxed_in": "r²SCAN+rVV10", "starting_structure": "a guess, made by putting other elements into another crystal's structure, and relaxing or resizing it with learned potentials"}, "values": {"band_gap_eV": 2.85, "gap_type": "indirect, but nearly direct", "valence_top_at": "near k = (0.33, 1, −0.36)", "conduction_bottom_at": "Γ", "least_direct_gap_eV": 2.87, "least_direct_gap_at": "near k = (0.33, 1, −0.45)", "band_gap_with_spin_orbit_eV": 2.77}, "ground_state": {"method": "r²SCAN+rVV10", "program": "dft", "energy_above_hull_meV_per_atom": 0, "band_gap_eV": 2.32, "magnetic_order": "none"}, "notes_on_the_results": {"notes": ["The gap with spin–orbit coupling is HSE06's, less the 0.08 eV that the coupling takes from the gap in r²SCAN on this structure."]}, "run_times": {"this_property": ["HSE06 single point with band energies (10 atoms, 45 k-points, bands at 8 k-points): 24 s on 16 vCPUs (AMD EPYC).", "r²SCAN single point, 2 runs (10 atoms): 14 s (45 k-points) and 19 s (180 k-points) on 4 vCPUs.", "r²SCAN single point with band energies, 3 runs (10 atoms, 45 k-points): from 20 s (bands at 59 k-points) to 29 s (bands at 77 k-points) on 4 vCPUs, summing to 72 s.", "r²SCAN+SOC single point with band energies (10 atoms, 45 k-points, with a search for the band edges over many further k-points): 39 s on 16 vCPUs (AMD EPYC).", "Together these used 24 vCPU-minutes.", "Of these, the runs added for a study of the band edges with spin–orbit coupling (methods run: r²SCAN, r²SCAN+SOC) used 17 vCPU-minutes.", "A calculation may also rest on runs that weren't added for it."]}}